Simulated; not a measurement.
{"conductor": "Cu (fcc)", "boundary": "Σ9 (111)/(-1-15)[1-10] asymmetric tilt boundary", "disorientation_deg": 38.9, "guest": "Ti", "method": "Landauer transmission from plane-wave DFT, on a structure relaxed in r²SCAN.", "no_result": [{"guests_per_nm2": 1.0, "no_result": "In the relaxation a grain distorted to its middle."}, {"guests_per_nm2": 3.01, "no_result": "In the relaxation a grain distorted to its middle."}], "run_times": ["r²SCAN relaxation between two leads, in the DFT code (110 atoms): 19 s on one H200.", "r²SCAN relaxation of a bicrystal and its third vector, in the DFT code, 2 runs (216 atoms): 43 to 965 s each on 32 vCPUs (AMD EPYC, AMD EPYC 9755).", "r²SCAN relaxation of a bicrystal and its third vector, in the DFT code, 2 runs (72 atoms): 71 to 237 s each on 16 vCPUs (AMD EPYC 9755, Intel Xeon)."]}